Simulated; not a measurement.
{"formula": "Ag2HfF6", "space_group": "C2/c", "property": "orbital make-up of the electronic states", "method": {"name": "r²SCAN, with Löwdin's projections of the states", "program": "our DFT code", "known_error": "In our tests on 61 crystals, our DFT code and VASP agreed within 0.05 eV on a centre and 1 point on a share nine times in ten, but another choice of orbitals often changes a share by 10 to 60% of itself, and typically moves a centre by 0.1 eV, or by 0.3 for an early metal's d and 0.7 for a metal's p."}, "notes": ["Our DFT code projects the states on free atoms' orbitals, made orthogonal by Löwdin's method, and our own script averages over energy, so counts and shares are approximate.", "A shell's centre is the mean energy of the middle 80% of its filled states, over all its element's atoms, and its marks are the means around their 10% and 90% points. Its count includes its share of the bonds, so a formally empty shell has one too.", "What a shell has below the lowest energy that is counted, as in the 2s bands of N, O and F, is left out, so its count can be short.", "Energies are from the valence-band top, and states are counted down to −12 eV. A shell may have gaps between its marks, so its centre is a mean and needn't be a level. Weight in a distant band can pull a mark far out, and the centre too.", "The shares of the highest filled and the lowest empty state are means over any states that are degenerate with them. Those within 0.3 eV can differ, since a flatter band nearby can outweigh that state.", "These states are calculated without spin–orbit coupling, which would split Hf 5d.", "The remaining notes are on the crystal's structure and ground state.", "r²SCAN puts Cu's and Ag's filled d levels too high, so such a compound's gap is typically 1 to 2 eV too narrow, and can close."], "caution": "Some of these results are doubtful; see the notes after them.", "values": {"filled_shells": {"Ag 4d": {"electrons_per_atom": 10.0, "centre_eV": -0.69, "lower_mark_eV": -2.2, "upper_mark_eV": -0.2}, "Hf 5d": {"electrons_per_atom": 1.4, "centre_eV": -5.42, "lower_mark_eV": -6.4, "upper_mark_eV": -3.4}, "F 2p": {"electrons_per_atom": 5.6, "centre_eV": -4.09, "lower_mark_eV": -5.8, "upper_mark_eV": -2.5}}, "shares_within_0.3_eV_of_the_valence_band_top_percent": {"Ag 4d": 81, "F 2p": 17, "the rest": 1}, "shares_within_0.3_eV_of_the_conduction_band_bottom_percent": {"F 2p": 5, "Hf 5d": 2, "Ag 4d": 1, "the rest": 92}, "shares_of_the_highest_filled_state_percent": {"Ag 4d": 78, "F 2p": 22}, "shares_of_the_lowest_empty_state_percent": {"F 2p": 3, "Hf 5d": 2, "Ag 4d": 1, "the rest": 94}}, "structure": {"cell": {"a": 6.391, "b": 10.984, "c": 6.691, "beta": 94.26}, "sites": [["Ag", "8f", 0.0076, 0.1602, 0.01], ["Hf", "4e", 0, 0.5505, 0.25], ["F", "8f", 0.0389, 0.3976, 0.0542], ["F", "8f", 0.1942, 0.2981, 0.7278], ["F", "8f", 0.2002, 0.0099, 0.6814]], "relaxed_in": "r²SCAN", "starting_structure": "a guess, made by putting other elements into another crystal's structure, and relaxing or resizing it with learned potentials"}, "ground_state": {"method": "r²SCAN", "program": "our DFT code", "energy_above_hull_meV_per_atom": 0, "magnetic_order": "none"}, "notes_on_the_results": {"notes": ["The rest of the states lies in shells that aren't named, such as most elements' outer s, or in no orbital, as between the atoms. At the conduction-band bottom it is so large that the named shells are a poor description. Most metals' empty p shells aren't projected on, so their neighbours' counts and shares take in part of that weight.", "The remaining notes are on the crystal's structure and ground state.", "Learned potentials relaxed some other structures of this formula and put them higher, and DFT didn't calculate them, so one may still be lower."]}, "run_times": {"this_property": ["Our DFT code, r²SCAN single point with density of states (18 atoms, 100 k-points, 900-point k-mesh for the density of states): 55 s on 16 vCPUs (Intel Xeon)."]}}